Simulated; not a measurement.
{"reaction": "Pt(MeCp)(CH3)3 + SiH(CH3)3 → PtH(MeCp)(CH3)2 + Si(CH3)4", "what": "Exchange of ligands in the gas: CH3 on Pt changes places with H on the Si of SiH(CH3)3.", "abbreviations": {"MeCp": "methylcyclopentadienyl, C6H7"}, "about": "One reaction of two uncharged molecules in the gas. The first is a precursor for atomic layer or chemical vapour deposition, a fragment of one or the product of its earlier exchanges, and the other a co-reactant, etchant, by-product or radical that it may meet. Such reactions run where doses overlap, and are only analogues of those on a surface. The reaction was listed by rule, so the same pair may react faster in another way, and its molecules may never have been made. Each is taken as a monomer, though some, such as BH3 and many of Al's, dimerise. Formulas show which atoms are joined, and no multiple bonds.", "method": {"program": "PySCF 2.15.1, in Gaussian basis sets with density fitting. Elements beyond Kr have scalar-relativistic core potentials, and lighter ones no relativity.", "search": "The learned potential OrbMol-v2 searched each molecule's shapes, conformers and spins. It sought the path from random guesses with the bonds half made, and by drawing the free molecules together, and followed each saddle down on both sides. Isomers of one complex are taken to interconvert freely.", "structures": "The lowest few forms of each molecule and the lowest path's saddles were relaxed in ωB97X-D3(BJ), in def2-TZVP with def2-SVP on C and H. So were that path's intermediates, and the reactants' complex and the deepest one where the potential binds them by over 34 kJ/mol, in one whole spin. That functional also gave the harmonic vibrations (by finite differences), the dipoles, the Mayer bond orders and the Hirshfeld charges, whose free atoms are spherical, spin-restricted Hartree–Fock ones.", "energies": "Single points on those structures in def2-TZVPD, with no counterpoise correction. ωB97M-V is the main method, and each molecule has the spin that is lowest in it. Open shells are unrestricted, and so is a singlet saddle, pair's complex or molecule with a partly filled d shell, where ωB97X-D3(BJ) finds that lower. Those states were tested for stability only in that functional, from which the others start. The d⁰ molecules of Cr, Ru and Os were tested too, unless a doubt says otherwise, but are taken as open shells only where all four functionals prefer that by 8 kJ/mol or more, since exact exchange favours it. Other singlet molecules are restricted and untested. r²SCAN has no exact exchange, and usually puts barriers too low. Spin–orbit coupling is left out, but for the levels of free O, OH and halogen atoms, which are from separate first-order PBE0 runs in our DFT code.", "thermal_terms": "Ideal gases at 1 bar, of rigid rotors with unscaled harmonic vibrations, each in one conformer. The entropy of modes under about 100 cm⁻¹ is damped by Grimme's formula. All the methods share these terms.", "rates": "Transition-state theory from the free reactants over each saddle, with Eckart's tunnelling. That is in series with their meeting, as hard spheres 5 Å across, and with the products' parting, by detailed balance with such a meeting (or for a single product, with its falling apart at kT/h). They're forward rates, in the limit of high pressure, with any complex in a steady state. An error of 10 kJ/mol changes one eightfold at 300 °C. The shared entropies' error can be tenfold too, and isn't in the spread."}, "known_errors": ["Against measurements on small molecules, ωB97M-V missed three of our five marks. Its reaction enthalpies are off by 7 kJ/mol on average (8%) in 27 cases with no transition metal, which passed, and by 20 (24%) in 14 with one, which missed. Its 16 rates of abstraction are off threefold on average, which passed. Its 12 other rates are off twentyfold, and their changes between like cases by 106%, which missed. The worst are its only two of transition metals: Ti(NMe2)4 with NH3 is ten million times too slow, for no known reason, and Fe(CO)4 with H2, which changes spin, 20,000 times too fast. Its 20 activation energies are off by 7 kJ/mol (42%), which missed. In that order CCSD(T), which lacks that Ti case, is off by 6%, 16%, elevenfold, eightfold and 21%. Four more cases have no calculated rate. Nearly all the rates are of silanes and germanes, and none is of Mo, W, Ru, Rh or Ir, nor of an exchange between centres, a silylation, an addition to an oxo or a transfer of O.", "In 47 random cases with a rate, most of them small, a separate search from other random starts gave one over ten times higher in 1 (2%), by 300,000 times, and over ten times lower in 2.", "DFT refines only the potential's lowest saddle for a stage, unless that fails. "], "molecules": {"Pt(MeCp)(CH3)3": {"spin": "singlet", "reacting_bonds": ["Pt–C 2.05 Å, order 0.95"], "charges_e": ["Pt +0.49"], "dipole_D": 1.75, "symmetry_number": 1}, "SiH(CH3)3": {"spin": "singlet", "reacting_bonds": ["Si–H 1.49 Å, order 0.94"], "charges_e": ["Si +0.36"], "dipole_D": 0.64, "symmetry_number": 3}, "PtH(MeCp)(CH3)2": {"spin": "singlet", "reacting_bonds": ["Pt–H 1.54 Å, order 0.87"], "charges_e": ["Pt +0.41"], "dipole_D": 1.85, "symmetry_number": 1}, "Si(CH3)4": {"spin": "singlet", "reacting_bonds": ["Si–C 1.88 Å, order 1.12"], "charges_e": ["Si +0.39"], "dipole_D": 0.0, "symmetry_number": 12}}, "reaction_enthalpy_at_298_K_kJ_mol": {"ωB97M-V": -62.3, "PW6B95-D3(BJ)": -57.0, "PBE0-D3(BJ)": -61.3, "r²SCAN-D4": -59.7, "range": "5.3 kJ/mol, 9% of their mean size", "signs": "agree"}, "of_which_zero_point_kJ_mol": 0.6, "reaction_entropy_at_298_K_J_mol_K": -7.1, "ωB97M-V_reaction_free_energy_at_1_bar_kJ_mol": {"100 °C": -60.0, "200 °C": -59.9, "300 °C": -59.9, "400 °C": -60.0}, "paths": [{"whole_spin": "singlet", "tries": 192, "path": "The lowest that one search found. A lower one may exist.", "another_search": "Those tries were in two searches, of which the other gave a path that DFT didn't confirm whole.", "stages": [{"imaginary_mode_cm-1": "173i", "enthalpy_over_the_free_reactants_at_298_K_kJ_mol": {"ωB97M-V": 175.5, "PW6B95-D3(BJ)": 179.2, "PBE0-D3(BJ)": 161.7, "r²SCAN-D4": 159.8, "range": "19.4 kJ/mol, 11% of their mean size", "signs": "agree"}, "of_which_zero_point_kJ_mol": 6.9, "entropy_at_298_K_J_mol_K": -208.6, "parting": ["Pt–C 2.22 Å, order 0.54", "Si–H 1.98 Å, order 0.30"], "forming": ["Pt–H 1.64 Å, order 0.57", "Si–C 2.39 Å, order 0.43"], "other_bonds_between_the_two": ["Pt–C 2.56 Å, order 0.13", "Pt–Si 2.38 Å, order 0.49"], "charge_on_the_first_reactants_atoms_e": -0.08, "structure_Å": "Pt 0.00 0.00 0.00; C 0.54 -1.92 -0.96; H -0.15 -2.79 -1.00; H 0.55 -1.51 -1.97; H 1.55 -2.29 -0.73; C 1.76 0.81 -0.82; H 2.58 0.78 -0.09; H 2.08 0.24 -1.71; H 1.62 1.86 -1.13; C -1.02 0.41 -1.71; H -1.84 1.10 -1.49; H -1.44 -0.52 -2.12; H -0.34 0.87 -2.44; C -2.34 2.36 3.96; H -2.39 3.39 4.37; H -1.97 1.71 4.77; H -3.36 2.04 3.70; C -1.43 2.31 2.77; C -0.01 2.70 2.79; H 0.52 3.08 3.67; C 0.53 2.53 1.56; H 1.55 2.75 1.25; C -0.51 1.96 0.64; H -0.62 2.55 -0.28; C -1.73 1.92 1.50; H -2.71 1.58 1.16; C 0.67 -0.73 2.35; H 1.55 -1.24 2.79; H 0.01 -0.33 3.14; H 1.10 0.18 1.88; Si -0.27 -1.98 1.29; H -1.44 -0.56 0.57; C 0.74 -3.57 1.40; H 1.80 -3.43 1.15; H 0.67 -3.90 2.45; H 0.33 -4.38 0.77; C -1.96 -2.51 1.89; H -1.89 -3.31 2.64; H -2.55 -2.89 1.04; H -2.51 -1.65 2.31"}], "lowest_complexes_found": [{"what": "the products' complex", "enthalpy_over_the_free_reactants_at_298_K_kJ_mol": {"ωB97M-V": -76.9, "PBE0-D3(BJ)": -76.8, "r²SCAN-D4": -71.2, "range": "5.7 kJ/mol, 8% of their mean size", "signs": "agree"}, "entropy_at_298_K_J_mol_K": -155.2, "parting": ["Pt–C 4.24 Å, order 0.00", "Si–H 3.58 Å, order 0.00"], "forming": ["Pt–H 1.54 Å, order 0.87", "Si–C 1.88 Å, order 1.11"], "charge_on_the_first_reactants_atoms_e": -0.04}]}], "rates": {"caution": "Some of these results are doubtful; see the notes after them.", "°C": [100, 200, 300, 400], "log10_rate_constant_cm3_per_molecule_and_s": {"ωB97M-V": [-41.9, -36.5, -32.9, -30.4], "PW6B95-D3(BJ)": [-42.4, -36.9, -33.3, -30.7], "PBE0-D3(BJ)": [-39.9, -35.0, -31.7, -29.3], "r²SCAN-D4": [-39.7, -34.7, -31.5, -29.2], "range": [2.7, 2.2, 1.8, 1.5]}, "ωB97M-V_log10_chance_per_collision": [-32.3, -27.0, -23.5, -21.0], "ωB97M-V_limited_at_300_°C_by": "a saddle", "ωB97M-V_tunnelling_factor_at_the_highest_saddle": [1.0, 1.0, 1.0, 1.0], "notes_on_the_results": {"caution": ["The other search's path has no rate, and may lie lower, so the real rate may be far higher than the one given."]}}, "doubts": ["Some of these results are doubtful; see the notes after them."], "notes_on_the_results": {"doubts": ["A complex didn't converge in PW6B95-D3(BJ).", "On the potential the singlet saddle's descent towards the products stops in a strained form, about 180 kJ/mol over them. The way between the two wasn't sought, so the barrier may be higher.", "Only one of the two searches found the lowest saddle on the potential, which isn't the one here, and it found no other near it. So this pair's saddles are easily missed, and a far lower one may exist.", "The other search's path has no rate, and may lie lower, so the real rate may be far higher than the one given."]}, "run_times": ["search over shapes, conformers and spins, with the learned potential OrbMol-v2 (26 atoms): 144 s on 16 vCPUs (AMD EPYC).", "ωB97X-D3(BJ) relaxations and vibrations, and single points in four functionals, in PySCF, 3 runs (17 to 26 atoms): 282 to 2,424 s each on 8 vCPUs (AMD EPYC, Intel Xeon).", "search over shapes, conformers and spins, with the learned potential OrbMol-v2, 3 runs (14 to 23 atoms): 17 to 124 s each on 4 vCPUs (AMD EPYC, Intel Xeon).", "ωB97X-D3(BJ) relaxations and vibrations, and single points in four functionals, in PySCF (14 atoms): 213 s on 4 vCPUs (AMD EPYC).", "search for a reaction's path, with the learned potential OrbMol-v2, 2 runs (40 atoms): 3,749 to 4,477 s each on 16 vCPUs (AMD EPYC).", "ωB97X-D3(BJ) saddle search and vibrations, and single points in four functionals, in PySCF, 2 runs (40 atoms): 9,710 to 18,409 s each on 16 vCPUs (AMD EPYC).", "a saddle search in PySCF, with no result as it passed its time limit: 60,004 s on 16 vCPUs (AMD EPYC).", "ωB97X-D3(BJ) saddle search and vibrations, and single points in four functionals, in PySCF (40 atoms): 47,040 s on 32 vCPUs (AMD EPYC).", "ωB97X-D3(BJ) relaxation of a complex, its vibrations, and single points in four functionals, in PySCF (40 atoms): 17,574 s on 16 vCPUs (AMD EPYC)."]}